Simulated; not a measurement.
{"formula": "Y3Mg3CuSn2", "space_group": "P-62m", "property": "Bader charges", "method": {"name": "r²SCAN, with Bader's analysis of the density", "program": "our DFT code", "known_error": "In our tests on over 100 crystals, our DFT code's and VASP's mean charges of an element differed by 0.01 e in the median, and by about 0.3 e at most, in perchlorates, where our DFT code's match a calculation with all the electrons."}, "notes": ["A Bader charge is not an oxidation state: in a salt it's usually smaller, and in an alloy it also counts how the atoms share the space.", "Our own script averages the atoms' charges, and gives any maximum of the density on a bond between two like atoms of a non-metal or metalloid to those atoms.", "Electrons between the atoms, as in an electride, count as an atom's unless the density has a maximum there.", "The values leave out spin–orbit coupling."], "structure": {"cell": {"a": 7.466, "c": 4.437}, "sites": [["Y", "3f", 0.4041, 0, 0], ["Mg", "3g", 0.7671, 0, 0.5], ["Cu", "1a", 0, 0, 0], ["Sn", "2d", "1/3", "2/3", 0.5]], "relaxed_in": "r²SCAN", "starting_structure": "a guess, made by putting other elements into another crystal's structure, and relaxing or resizing it with learned potentials"}, "values": {"mean_charges_e": {"Y": 1.53, "Mg": 1.36, "Cu": -3.41, "Sn": -2.63}, "mean_basin_volumes_Å3": {"Y": 18.3, "Mg": 8.3, "Cu": 44.8, "Sn": 44.7}}, "ground_state": {"method": "r²SCAN", "program": "our DFT code", "energy_above_hull_meV_per_atom": 0, "magnetic_order": "none"}, "run_times": {"this_property": ["Our DFT code, r²SCAN single point with Bader charges (9 atoms, 539 k-points): 33 s on 4 vCPUs (AMD EPYC)."]}}